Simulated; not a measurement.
{"material": "R-3m CdCN₂(01-12) on P4₂/mnm GeO₂(110)", "family": "junctions of semiconductors and insulators", "design": {"substrate": "GeO2", "film": "CdCN2", "fit": 1}, "method": "One abrupt interface between two stoichiometric slabs in vacuum, at 0 K, with the film strained to the substrate. Indices are on the axes of each space group's standard setting. Each crystal was relaxed beforehand in r²SCAN+rVV10 in VASP. The learned potential PET-MAD ranked its faces and endings, and with D3 chose the arrangement, and but for magnetic metals and some other magnets set the film's thinning and inner displacements and each slab's far face, which DFT holds as they are. r²SCAN+rVV10 in our DFT code (PAW, 480 eV, dipole correction) relaxed up to 6 Å on each side of the interface, and the same atoms of each slab alone, for up to three pairs of endings. The values are those of the pair with the highest work of separation less the cost of its two cuts, which is the potential's less what the bare slabs gain in DFT. Band edges are those of the unstrained bulk crystals in HSE06, plus any spin–orbit shift from r²SCAN in VASP, lined up by the atoms' potentials in each slab's middle, and followed to the interface along any field there.", "check_against_measurements": {"summary": "The valence offsets were compared with published measurements on 103 pairs, whatever face was measured, and the conduction offsets on 40, many of them derived from measured gaps. They were 0.91 and 0.93 eV off (root mean square). Half of the valence offsets were within 0.38 eV, but 19 missed by over 1 eV, and the worst by 3.9 eV. Sorted afterwards, those with a face that is said to be made neutral by a partly filled plane, or with a warning of a field, did no better than predicting no change, and those with a gap of over 6 eV were about 1.2 eV off. The work and the dipole are unchecked. About a fifth of the library was added after this comparison: most of its magnets, ordered alloys and semimetals, every crystal of over 24 atoms, and those with Pr, Nd or a noble gas.", "properties": {"valence offset": {"bar": "missed, with a mean error in a change of 0.92 eV, against a bar of 0.35 and 1.76 for predicting no change", "least_change_taken_as_resolved": "0.95 eV"}, "conduction offset": {"bar": "missed, with a mean error in a change of 0.70 eV, against a bar of 0.35 and 1.42 for predicting no change", "least_change_taken_as_resolved": "0.95 eV"}}}, "known_limit": "Our DFT code often warns that a k-mesh, which is shifted off Γ, lacks the crystal's symmetry. For 107 bulk crystals with that warning, the HSE06 gaps were within 0.1 eV of VASP's. Its effect on the slabs is untested.", "warnings": ["Nothing tests how far the two crystals would react in time, or whether this interface could be grown. Other faces, endings or oxygen contents can give very different values."], "caution": "Some of these results are doubtful; see the notes after them.", "substrate": {"formula": "GeO2", "space_group": "P4_2/mnm", "lattice_lengths_A": [4.4, 4.4, 2.875], "face": "(110)", "cells_in_the_ending": 1, "outer_planes_before_relaxing": "O, Ge₂O₂ at 1.2 Å, O at 2.4 Å", "on_the_relaxed_bare_face": "each element's outermost atom lies at a depth of 0.0 Å for O and 1.1 Å for Ge", "hse06_gap_eV": 3.75, "r2scan_rvv10_gap_without_spin_orbit_coupling_eV": 2.51, "spin_orbit_coupling_included": true, "bare_ionisation_energy_eV": 9.32, "bare_electron_affinity_eV": 5.57}, "film": {"formula": "CdCN2", "space_group": "R-3m", "lattice_lengths_A": [3.533, 3.533, 14.586], "face": "(01-12)", "cells_in_the_ending": 1, "outer_planes_before_relaxing": "N, CdC at 0.5 Å, N at 1.0 Å, N at 2.8 Å", "on_the_relaxed_bare_face": "each element's outermost atom lies at a depth of 0.0 Å for N, 0.5 Å for C and 0.6 Å for Cd", "note": "The lattice lengths are the unstrained crystal's, and the bare levels the strained film's.", "hse06_gap_eV": 3.6, "r2scan_rvv10_gap_without_spin_orbit_coupling_eV": 2.73, "spin_orbit_coupling_included": true, "bare_ionisation_energy_eV": 5.86, "bare_electron_affinity_eV": 2.26}, "fit": "3 cells of CdCN₂(01-12) on 3 of GeO₂(110), with [20-2-1] along [1-10], in 53.7 Å² and 192 atoms; the film is strained by +0.5% and −4.5% in the plane and +3.2% along its normal", "values": {"valence_offset_eV": 1.2, "conduction_offset_eV": 1.05, "work_of_separation_J_per_m2": 0.95, "shortest_distance_across_A": 2.04, "interface_dipole_eV": -2.26, "alignment": "staggered (type II), with the lower conduction edge in GeO₂ and the higher valence edge in CdCN₂"}, "standard_errors": {}, "definitions": {"valence_offset_eV": "The film's valence edge less the substrate's.", "conduction_offset_eV": "The film's conduction edge less the substrate's.", "work_of_separation_J_per_m2": "The energy to part the interface into two relaxed slabs, with the film still strained.", "shortest_distance_across_A": "The shortest distance between an atom of the substrate and one of the film.", "interface_dipole_eV": "How far joining raises the film's levels against the substrate's, from where a common vacuum level puts them."}, "search": ["the learned potential PET-MAD, with D3's dispersion, relaxed 32 placings, and has a work of separation of 0.81 J/m² for this one", "GeO₂ ends, before relaxing and in one cell of its face, in O, Ge₂O₂ at 1.2 Å, O at 2.4 Å", "CdCN₂ ends, before relaxing and in one cell of its face, in N, CdC at 0.5 Å, N at 1.0 Å, N at 2.8 Å"], "other_endings": [], "bonding": "shortest distance across 2.04 Å (N–Ge, the film's atom first); contacts within 1.17 times their covalent radii and 0.7 Å of both atoms' shortest: N–Ge 3.7 per nm² at 2.04–2.06 Å, Cd–O 3.7 per nm² at 2.21 Å", "structure": {"cell_A": [[0.0, 6.222, 0.0], [-8.626, 0.0, 0.0], [0.0, 0.0, 51.2]], "symbols": "O Ge Ge O O O O Ge Ge O O O O Ge Ge O O O O Ge Ge O O O O Ge Ge O O O O Ge Ge O O O O Ge Ge O O O O Ge Ge O O O O Ge Ge O O O O Ge Ge O O O O Ge Ge O O O O Ge Ge O O O O Ge Ge O O O O Ge Ge O O O O Ge Ge O O O O Ge Ge O O O O Ge Ge O O O O Ge Ge O O O N Cd C N N Cd C N N Cd C N N Cd C N N Cd C N N Cd C N N Cd C N N Cd C N N Cd C N N Cd C N N Cd C N N Cd C N N Cd C N N Cd C N N Cd C N N Cd C N N Cd C N N Cd C N N Cd C N N Cd C N N Cd C N", "substrate_atoms": 108, "positions_from_the_learned_potential_A": [[-5.75, 0.0, 6.64], [-5.75, 3.11, 8.03], [-4.32, 6.22, 7.72], [-4.31, 1.96, 7.74], [-4.31, 4.26, 7.73], [-5.75, 6.22, 9.08], [-5.75, 3.11, 9.82], [-5.75, 6.22, 10.95], [-4.31, 3.11, 11.06], [-4.31, 5.0, 11.01], [-4.31, 1.22, 11.01], [-5.75, 3.11, 12.22], [-5.75, 0.0, 12.91], [-5.75, 3.11, 14.12], [-4.31, 0.0, 14.12], [-4.31, 1.9, 14.12], [-4.31, 4.32, 14.12], [-5.75, 0.0, 15.33], [-5.75, 3.11, 16.02], [-5.75, 0.0, 17.23], [-4.31, 3.11, 17.23], [-4.31, 5.01, 17.23], [-4.31, 1.21, 17.23], [-5.75, 3.11, 18.44], [-5.75, 0.0, 19.13], [-5.75, 3.11, 20.35], [-4.31, 0.0, 20.39], [-4.31, 1.9, 20.35], [-4.31, 4.32, 20.35], [-5.75, 0.0, 21.6], [-5.75, 3.1, 22.25], [-5.77, 0.0, 23.57], [-4.32, 3.11, 23.51], [-4.31, 5.03, 23.57], [-4.31, 1.19, 23.6], [-5.78, 3.12, 24.66], [-2.88, 0.0, 6.64], [-2.88, 3.11, 8.03], [-1.44, 6.22, 7.72], [-1.44, 1.96, 7.74], [-1.44, 4.26, 7.73], [-2.87, 6.22, 9.08], [-2.88, 3.11, 9.82], [-2.88, 6.22, 10.95], [-1.44, 3.11, 11.06], [-1.44, 5.0, 11.01], [-1.44, 1.22, 11.01], [-2.88, 3.11, 12.22], [-2.88, 0.0, 12.91], [-2.88, 3.11, 14.12], [-1.44, 0.0, 14.12], [-1.44, 1.9, 14.12], [-1.44, 4.32, 14.12], [-2.88, 0.0, 15.33], [-2.88, 3.11, 16.02], [-2.88, 0.0, 17.23], [-1.44, 3.11, 17.23], [-1.44, 5.01, 17.23], [-1.44, 1.21, 17.23], [-2.88, 3.11, 18.44], [-2.88, 0.0, 19.13], [-2.87, 3.11, 20.36], [-1.47, 0.0, 20.3], [-1.44, 1.9, 20.33], [-1.45, 4.33, 20.33], [-2.86, 0.0, 21.6], [-2.87, 3.11, 22.26], [-2.86, 6.21, 23.57], [-1.41, 3.11, 23.52], [-1.39, 5.04, 23.52], [-1.39, 1.18, 23.55], [-2.87, 3.11, 24.68], [-0.0, 0.0, 6.64], [-0.0, 3.11, 8.03], [-7.19, 6.22, 7.72], [-7.19, 1.96, 7.74], [-7.19, 4.26, 7.73], [-8.63, 6.22, 9.08], [-0.0, 3.11, 9.82], [-0.0, 6.22, 10.95], [-7.19, 3.11, 11.06], [-7.19, 5.0, 11.01], [-7.19, 1.22, 11.01], [0.0, 3.11, 12.22], [0.0, 0.0, 12.91], [0.0, 3.11, 14.12], [-7.19, 0.0, 14.12], [-7.19, 1.9, 14.12], [-7.19, 4.32, 14.12], [0.0, 0.0, 15.33], [0.0, 3.11, 16.02], [0.0, 0.0, 17.23], [-7.19, 3.11, 17.23], [-7.19, 5.01, 17.23], [-7.19, 1.21, 17.23], [0.0, 3.11, 18.44], [0.0, 0.0, 19.13], [-0.0, 3.11, 20.34], [-7.16, 6.22, 20.3], [-7.18, 1.89, 20.33], [-7.18, 4.32, 20.33], [-0.0, 0.02, 21.46], [-0.01, 3.1, 22.2], [-0.0, 0.0, 23.22], [-7.22, 3.11, 23.49], [-7.23, 5.04, 23.48], [-7.24, 1.18, 23.52], [-8.61, 3.14, 24.62], [-3.54, 4.67, 44.56], [-1.34, 4.7, 44.01], [-4.16, 3.73, 44.1], [-1.92, 0.71, 43.62], [-4.4, 0.31, 41.69], [-2.12, 0.44, 41.21], [-2.12, 3.54, 41.16], [-2.73, 2.62, 40.63], [-2.4, 0.08, 38.87], [-2.98, 2.26, 38.31], [-2.98, 5.37, 38.31], [-3.55, 4.44, 37.75], [-6.07, 4.12, 35.96], [-3.77, 4.23, 35.4], [-0.9, 5.27, 35.4], [-1.47, 4.34, 34.84], [-3.99, 4.02, 33.04], [-1.69, 4.13, 32.49], [-4.56, 3.09, 32.49], [-2.26, 0.08, 31.93], [-4.82, 5.88, 30.17], [-2.58, 5.92, 29.65], [-2.5, 2.79, 29.61], [-3.08, 1.87, 29.06], [-2.65, 6.2, 25.63], [-3.07, 2.18, 26.68], [-3.17, 5.33, 26.37], [-3.61, 4.53, 27.17], [-6.41, 0.52, 44.56], [-4.21, 0.55, 44.01], [-7.04, 5.81, 44.1], [-4.8, 2.78, 43.62], [-7.27, 2.39, 41.69], [-4.99, 2.51, 41.21], [-5.0, 5.61, 41.16], [-5.6, 4.69, 40.63], [-5.28, 2.15, 38.87], [-5.85, 4.34, 38.31], [-5.85, 1.23, 38.31], [-6.43, 0.3, 37.75], [-0.32, 6.2, 35.96], [-6.65, 0.08, 35.4], [-3.77, 1.12, 35.4], [-4.35, 0.19, 34.84], [-6.86, 6.09, 33.04], [-4.56, 6.2, 32.49], [-7.44, 5.16, 32.49], [-5.14, 2.16, 31.93], [-7.68, 1.72, 30.11], [-5.39, 1.82, 29.52], [-5.4, 4.93, 29.64], [-5.99, 4.01, 29.1], [-5.37, 1.69, 27.17], [-5.94, 4.03, 26.68], [-5.69, 0.83, 26.36], [-6.0, 6.15, 25.58], [-0.66, 2.59, 44.56], [-7.09, 2.62, 44.01], [-1.29, 1.66, 44.1], [-7.67, 4.85, 43.62], [-1.52, 4.46, 41.69], [-7.87, 4.59, 41.21], [-7.87, 1.47, 41.16], [-8.48, 0.54, 40.63], [-8.15, 4.23, 38.87], [-0.1, 0.19, 38.31], [-0.1, 3.3, 38.31], [-0.68, 2.37, 37.75], [-3.2, 2.05, 35.96], [-0.89, 2.16, 35.4], [-6.65, 3.19, 35.4], [-7.22, 2.26, 34.84], [-1.11, 1.94, 33.04], [-7.44, 2.05, 32.49], [-1.69, 1.01, 32.49], [-8.01, 4.23, 31.93], [-1.92, 3.74, 30.14], [-8.24, 3.97, 29.62], [-8.35, 0.82, 29.63], [-0.37, 6.12, 29.13], [-8.22, 4.08, 27.19], [-0.43, 6.06, 26.72], [-0.19, 3.0, 27.02], [-0.8, 1.96, 26.98]], "relaxed_positions_A": [[-5.75, 0.0, 6.64], [-5.75, 3.11, 8.03], [-4.32, 6.22, 7.72], [-4.31, 1.96, 7.74], [-4.31, 4.26, 7.73], [-5.75, 6.22, 9.08], [-5.75, 3.11, 9.82], [-5.75, 6.22, 10.95], [-4.31, 3.11, 11.06], [-4.31, 5.0, 11.01], [-4.31, 1.22, 11.01], [-5.75, 3.11, 12.22], [-5.75, 0.0, 12.91], [-5.75, 3.11, 14.12], [-4.31, 0.0, 14.12], [-4.31, 1.9, 14.12], [-4.31, 4.32, 14.12], [-5.75, 0.0, 15.33], [-5.75, 3.11, 16.02], [-5.75, 0.0, 17.23], [-4.31, 3.11, 17.23], [-4.31, 5.01, 17.23], [-4.31, 1.21, 17.23], [-5.75, 3.11, 18.44], [-5.75, 0.0, 19.13], [-5.75, 3.11, 20.36], [-4.31, 0.0, 20.39], [-4.31, 1.9, 20.35], [-4.31, 4.33, 20.36], [-5.76, 0.01, 21.59], [-5.76, 3.1, 22.25], [-5.77, -0.01, 23.56], [-4.32, 3.11, 23.5], [-4.32, 5.03, 23.56], [-4.32, 1.18, 23.6], [-5.78, 3.12, 24.66], [-2.88, 0.0, 6.64], [-2.88, 3.11, 8.03], [-1.44, 6.22, 7.72], [-1.44, 1.96, 7.74], [-1.44, 4.26, 7.73], [-2.87, 6.22, 9.08], [-2.88, 3.11, 9.82], [-2.88, 6.22, 10.95], [-1.44, 3.11, 11.06], [-1.44, 5.0, 11.01], [-1.44, 1.22, 11.01], [-2.88, 3.11, 12.22], [-2.88, 0.0, 12.91], [-2.88, 3.11, 14.12], [-1.44, 0.0, 14.12], [-1.44, 1.9, 14.12], [-1.44, 4.32, 14.12], [-2.88, 0.0, 15.33], [-2.88, 3.11, 16.02], [-2.88, 0.0, 17.23], [-1.44, 3.11, 17.23], [-1.44, 5.01, 17.23], [-1.44, 1.21, 17.23], [-2.88, 3.11, 18.44], [-2.88, 0.0, 19.13], [-2.87, 3.11, 20.36], [-1.47, 0.0, 20.3], [-1.45, 1.9, 20.33], [-1.45, 4.33, 20.33], [-2.87, 0.01, 21.6], [-2.87, 3.1, 22.26], [-2.86, 6.21, 23.57], [-1.41, 3.1, 23.51], [-1.39, 5.03, 23.5], [-1.39, 1.17, 23.55], [-2.86, 3.1, 24.67], [-0.0, 0.0, 6.64], [-0.0, 3.11, 8.03], [-7.19, 6.22, 7.72], [-7.19, 1.96, 7.74], [-7.19, 4.26, 7.73], [-8.63, 6.22, 9.08], [-0.0, 3.11, 9.82], [-0.0, 6.22, 10.95], [-7.19, 3.11, 11.06], [-7.19, 5.0, 11.01], [-7.19, 1.22, 11.01], [0.0, 3.11, 12.22], [0.0, 0.0, 12.91], [0.0, 3.11, 14.12], [-7.19, 0.0, 14.12], [-7.19, 1.9, 14.12], [-7.19, 4.32, 14.12], [0.0, 0.0, 15.33], [0.0, 3.11, 16.02], [0.0, 0.0, 17.23], [-7.19, 3.11, 17.23], [-7.19, 5.01, 17.23], [-7.19, 1.21, 17.23], [0.0, 3.11, 18.44], [0.0, 0.0, 19.13], [-0.0, 3.11, 20.34], [-7.16, 6.22, 20.3], [-7.18, 1.9, 20.33], [-7.18, 4.33, 20.34], [-0.0, 0.01, 21.46], [-0.01, 3.1, 22.19], [-0.0, -0.0, 23.21], [-7.22, 3.11, 23.49], [-7.23, 5.04, 23.47], [-7.24, 1.18, 23.5], [-8.61, 3.14, 24.61], [-3.51, 4.69, 44.53], [-1.3, 4.72, 43.98], [-4.13, 3.76, 44.07], [-1.89, 0.73, 43.59], [-4.36, 0.34, 41.66], [-2.08, 0.46, 41.19], [-2.09, 3.56, 41.13], [-2.7, 2.64, 40.6], [-2.37, 0.11, 38.84], [-2.95, 2.29, 38.28], [-2.95, 5.4, 38.28], [-3.52, 4.47, 37.72], [-6.04, 4.15, 35.93], [-3.74, 4.26, 35.37], [-0.86, 5.29, 35.37], [-1.44, 4.36, 34.81], [-3.96, 4.04, 33.02], [-1.65, 4.15, 32.46], [-4.53, 3.11, 32.46], [-2.23, 0.11, 31.9], [-4.78, 5.89, 30.15], [-2.56, 5.91, 29.6], [-2.49, 2.79, 29.59], [-3.07, 1.87, 29.02], [-2.66, 6.2, 25.62], [-3.04, 2.18, 26.67], [-3.14, 5.32, 26.37], [-3.57, 4.52, 27.17], [-6.38, 0.54, 44.53], [-4.18, 0.57, 43.98], [-7.01, 5.83, 44.07], [-4.77, 2.8, 43.59], [-7.24, 2.41, 41.66], [-4.96, 2.54, 41.19], [-4.97, 5.64, 41.13], [-5.57, 4.71, 40.6], [-5.25, 2.18, 38.84], [-5.82, 4.36, 38.28], [-5.82, 1.25, 38.28], [-6.4, 0.32, 37.72], [-0.29, 6.22, 35.93], [-6.61, 0.11, 35.37], [-3.74, 1.14, 35.37], [-4.31, 0.21, 34.81], [-6.83, 6.12, 33.02], [-4.53, 6.22, 32.46], [-7.41, 5.19, 32.46], [-5.11, 2.18, 31.9], [-7.66, 1.72, 30.09], [-5.37, 1.84, 29.51], [-5.37, 4.95, 29.61], [-5.96, 4.03, 29.06], [-5.36, 1.69, 27.14], [-5.92, 4.03, 26.67], [-5.69, 0.83, 26.35], [-6.02, 6.14, 25.58], [-0.63, 2.62, 44.53], [-7.05, 2.65, 43.98], [-1.26, 1.68, 44.07], [-7.64, 4.88, 43.59], [-1.49, 4.49, 41.66], [-7.84, 4.61, 41.19], [-7.84, 1.49, 41.13], [-8.45, 0.57, 40.6], [-8.12, 4.25, 38.84], [-0.07, 0.21, 38.28], [-0.07, 3.32, 38.28], [-0.65, 2.39, 37.72], [-3.16, 2.07, 35.93], [-0.86, 2.18, 35.37], [-6.61, 3.22, 35.37], [-7.19, 2.29, 34.81], [-1.08, 1.97, 33.02], [-7.41, 2.08, 32.46], [-1.66, 1.04, 32.46], [-7.98, 4.26, 31.9], [-1.91, 3.73, 30.12], [-8.23, 3.96, 29.59], [-8.33, 0.81, 29.61], [-0.34, 6.12, 29.11], [-8.23, 4.09, 27.18], [-0.36, 6.05, 26.66], [-0.16, 2.99, 26.98], [-0.73, 1.93, 26.96]], "largest_force_eV_per_A": 0.105}, "notes_on_the_results": {"warnings": ["The joined cell has rearranged, moving an atom of N in CdCN₂ by 1.6 Å, and another search could end elsewhere."]}, "run_times": ["structure search with the learned potential PET-MAD and D3 (192 atoms): 726 s on 16 vCPUs (AMD EPYC).", "r²SCAN+rVV10 potentials and edges of a bulk crystal in our DFT code, 2 runs (4 to 6 atoms): 4 s each on 16 vCPUs (AMD EPYC).", "HSE06 band edges of a bulk crystal in our DFT code, 2 runs (4 to 6 atoms): 5 to 6 s each on 16 vCPUs (AMD EPYC).", "r²SCAN+rVV10 relaxation of a slab in our DFT code, 3 runs (84 to 192 atoms): 95 to 554 s each on 16 vCPUs (AMD EPYC, Intel Xeon).", "r²SCAN+rVV10 single point of a slab in our DFT code, 3 runs (84 to 192 atoms): 100 to 256 s each on 16 vCPUs (AMD EPYC, Intel Xeon)."]}